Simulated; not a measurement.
{"material": "I-42d AgAlS₂(110) on P-3m1 CaZn₂As₂(10-11)", "family": "junctions of semiconductors and insulators", "design": {"substrate": "CaZn2As2", "film": "AgAlS2", "fit": 1}, "method": "One abrupt interface between two stoichiometric slabs in vacuum, at 0 K, with the film strained to the substrate. Indices are on the axes of each space group's standard setting. Each crystal was relaxed beforehand in r²SCAN+rVV10 in VASP. The learned potential PET-MAD ranked its faces and endings, and with D3 chose the arrangement, and but for magnetic metals and some other magnets set the film's thinning and inner displacements and each slab's far face, which DFT holds as they are. r²SCAN+rVV10 in our DFT code (PAW, 480 eV, dipole correction) relaxed up to 6 Å on each side of the interface, and the same atoms of each slab alone, for up to three pairs of endings. The values are those of the pair with the highest work of separation less the cost of its two cuts, which is the potential's less what the bare slabs gain in DFT. Band edges are those of the unstrained bulk crystals in HSE06, plus any spin–orbit shift from r²SCAN in VASP, lined up by the atoms' potentials in each slab's middle, and followed to the interface along any field there.", "check_against_measurements": {"summary": "The valence offsets were compared with published measurements on 103 pairs, whatever face was measured, and the conduction offsets on 40, many of them derived from measured gaps. They were 0.91 and 0.93 eV off (root mean square). Half of the valence offsets were within 0.38 eV, but 19 missed by over 1 eV, and the worst by 3.9 eV. Sorted afterwards, those with a face that is said to be made neutral by a partly filled plane, or with a warning of a field, did no better than predicting no change, and those with a gap of over 6 eV were about 1.2 eV off. The work and the dipole are unchecked. About a fifth of the library was added after this comparison: most of its magnets, ordered alloys and semimetals, every crystal of over 24 atoms, and those with Pr, Nd or a noble gas.", "properties": {"valence offset": {"bar": "missed, with a mean error in a change of 0.92 eV, against a bar of 0.35 and 1.76 for predicting no change", "least_change_taken_as_resolved": "0.95 eV"}, "conduction offset": {"bar": "missed, with a mean error in a change of 0.70 eV, against a bar of 0.35 and 1.42 for predicting no change", "least_change_taken_as_resolved": "0.95 eV"}}}, "known_limit": "Our DFT code often warns that a k-mesh, which is shifted off Γ, lacks the crystal's symmetry. For 107 bulk crystals with that warning, the HSE06 gaps were within 0.1 eV of VASP's. Its effect on the slabs is untested.", "warnings": ["Nothing tests how far the two crystals would react in time, or whether this interface could be grown. Other faces, endings or oxygen contents can give very different values."], "caution": "Some of these results are doubtful; see the notes after them.", "substrate": {"formula": "CaZn2As2", "space_group": "P-3m1", "lattice_lengths_A": [4.134, 4.134, 6.963], "face": "(10-11)", "cells_in_the_ending": 1, "outer_planes_before_relaxing": "Zn, CaAs at 0.8 Å, As at 1.2 Å, Zn at 1.9 Å", "on_the_relaxed_bare_face": "each element's outermost atom lies at a depth of 0.0 Å for Zn, 0.1 Å for As and 0.4 Å for Ca", "hse06_gap_eV": 1.21, "r2scan_rvv10_gap_without_spin_orbit_coupling_eV": 0.89, "spin_orbit_coupling_included": true, "bare_ionisation_energy_eV": 4.0, "bare_electron_affinity_eV": 2.79}, "film": {"formula": "AgAlS2", "space_group": "I-42d", "lattice_lengths_A": [5.707, 5.707, 10.278], "face": "(110)", "cells_in_the_ending": 1, "outer_planes_before_relaxing": "AgAlS, S at 0.4 Å, AgAlS at 2.1 Å, S at 2.4 Å", "on_the_relaxed_bare_face": "each element's outermost atom lies at a depth of 0.0 Å for S, 0.9 Å for Ag and 1.0 Å for Al", "note": "The lattice lengths are the unstrained crystal's, and the bare levels the strained film's.", "hse06_gap_eV": 3.19, "r2scan_rvv10_gap_without_spin_orbit_coupling_eV": 2.51, "spin_orbit_coupling_included": true, "bare_ionisation_energy_eV": 6.94, "bare_electron_affinity_eV": 3.74}, "fit": "3 cells of AgAlS₂(110) on 4 of CaZn₂As₂(10-11), with [1-10] along [1-210], in 129.5 Å² and 248 atoms; the film is strained by +2.4% and +1.6% in the plane and −1.8% along its normal", "values": {"valence_offset_eV": -1.79, "conduction_offset_eV": 0.19, "work_of_separation_J_per_m2": 0.6, "shortest_distance_across_A": 2.35, "interface_dipole_eV": 1.15, "alignment": "straddling (type I), with the lower conduction edge in CaZn₂As₂ and the higher valence edge in CaZn₂As₂"}, "standard_errors": {}, "definitions": {"valence_offset_eV": "The film's valence edge less the substrate's.", "conduction_offset_eV": "The film's conduction edge less the substrate's.", "work_of_separation_J_per_m2": "The energy to part the interface into two relaxed slabs, with the film still strained.", "shortest_distance_across_A": "The shortest distance between an atom of the substrate and one of the film.", "interface_dipole_eV": "How far joining raises the film's levels against the substrate's, from where a common vacuum level puts them."}, "search": ["the learned potential PET-MAD, with D3's dispersion, relaxed 32 placings, and has a work of separation of 0.63 J/m² for this one", "CaZn₂As₂ ends, before relaxing and in one cell of its face, in Zn, CaAs at 0.8 Å, As at 1.2 Å, Zn at 1.9 Å", "AgAlS₂ ends, before relaxing and in one cell of its face, in AgAlS, S at 0.4 Å, AgAlS at 2.1 Å, S at 2.4 Å"], "other_endings": [], "bonding": "shortest distance across 2.35 Å (S–Zn, the film's atom first); contacts within 1.17 times their covalent radii and 0.7 Å of both atoms' shortest: S–Zn 1.5 per nm² at 2.35–2.48 Å, Al–As 1.5 per nm² at 2.57–2.61 Å, Ag–As 2.3 per nm² at 2.63–2.73 Å, Ag–Zn 1.5 per nm² at 2.69–2.91 Å, S–Ca 3.1 per nm² at 2.74–3.05 Å", "structure": {"cell_A": [[8.267, 0.0, 0.0], [-4.134, 15.658, 0.0], [0.0, 0.0, 51.84]], "symbols": "Zn As Ca As Zn Zn As Ca As Zn Zn As Ca As Zn Zn As Ca As Zn Zn As Ca As Zn Zn As Ca As Zn Zn As Ca As Zn Zn As Ca As Zn Zn As Ca As Zn Zn As Ca As Zn Zn As Ca As Zn Zn As Ca As Zn Zn As Ca As Zn Zn As Ca As Zn Zn As Ca As Zn Zn As Ca As Zn Zn As Ca As Zn Zn As Ca As Zn Zn As Ca As Zn Zn As Ca As Zn Zn As Ca As Zn Zn As Ca As Zn Zn As Ca As Zn Zn As Ca As Zn Zn As Ca As Zn Zn As Ca As Zn Zn As Ca As Zn Zn As Ca As Zn S Ag Al S S Ag Al S S Ag Al S S Ag Al S S Ag Al S S Ag Al S S Ag Al S S Ag Al S S Ag Al S S Ag Al S S Ag Al S S Ag Al S S Ag Al S S Ag Al S S Ag Al S S Ag Al S S Ag Al S S Ag Al S S Ag Al S S Ag Al S S Ag Al S S Ag Al S S Ag Al S S Ag Al S S Ag Al S S Ag Al S S Ag Al S", "substrate_atoms": 140, "positions_from_the_learned_potential_A": [[-0.0, 2.44, 6.64], [2.06, 3.7, 6.76], [-0.01, 5.82, 7.08], [-0.01, 0.1, 7.21], [2.06, 1.23, 8.11], [2.07, 4.06, 9.26], [-0.0, 5.31, 9.99], [2.06, 7.47, 10.23], [2.06, 1.79, 10.52], [0.0, 3.03, 11.18], [-0.0, 5.73, 12.47], [2.07, 6.96, 13.18], [2.07, 1.28, 13.42], [-0.0, 3.43, 13.66], [2.07, 4.66, 14.36], [2.07, 7.37, 15.66], [2.07, 0.77, 16.36], [0.0, 2.92, 16.6], [2.07, 5.07, 16.84], [0.0, 6.3, 17.55], [2.07, 1.18, 18.84], [0.0, 2.41, 19.55], [2.07, 4.56, 19.79], [-0.0, 6.7, 20.02], [0.0, 0.11, 20.73], [-0.0, 2.81, 22.02], [2.07, 4.01, 22.79], [0.04, 6.24, 22.98], [-0.06, 0.49, 23.25], [1.99, 1.71, 23.92], [2.15, 4.65, 25.2], [0.1, 5.85, 25.97], [4.05, 15.6, 26.4], [2.0, 2.11, 26.5], [-0.09, 3.49, 26.73], [-2.07, 10.27, 6.64], [-0.0, 11.53, 6.76], [-2.08, 13.65, 7.08], [-2.08, 7.93, 7.21], [-0.01, 9.06, 8.11], [0.0, 11.89, 9.26], [-2.07, 13.14, 9.99], [-0.0, 15.3, 10.23], [-0.0, 9.62, 10.52], [-2.07, 10.85, 11.18], [-2.07, 13.56, 12.47], [0.0, 14.79, 13.18], [0.0, 9.11, 13.42], [-2.07, 11.26, 13.66], [0.0, 12.49, 14.36], [-0.0, 15.2, 15.66], [0.0, 8.6, 16.36], [-2.07, 10.75, 16.6], [-0.0, 12.9, 16.84], [-2.07, 14.13, 17.55], [-0.0, 9.0, 18.84], [-2.07, 10.24, 19.55], [0.0, 12.38, 19.79], [-2.07, 14.53, 20.02], [-2.07, 7.94, 20.73], [-2.07, 10.64, 22.02], [-0.01, 11.92, 22.64], [-2.11, 14.03, 22.96], [-2.02, 8.35, 23.2], [0.06, 9.6, 23.82], [-0.03, 12.33, 25.07], [-2.13, 13.53, 25.92], [-1.97, 7.91, 26.31], [0.1, 10.0, 26.26], [-1.95, 11.22, 26.7], [4.13, 2.44, 6.64], [6.2, 3.7, 6.76], [4.12, 5.82, 7.08], [4.12, 0.1, 7.21], [6.19, 1.23, 8.11], [6.2, 4.06, 9.26], [4.13, 5.31, 9.99], [6.2, 7.47, 10.23], [6.2, 1.79, 10.52], [4.13, 3.03, 11.18], [4.13, 5.73, 12.47], [6.2, 6.96, 13.18], [6.2, 1.28, 13.42], [4.13, 3.43, 13.66], [6.2, 4.66, 14.36], [6.2, 7.37, 15.66], [6.2, 0.77, 16.36], [4.13, 2.92, 16.6], [6.2, 5.07, 16.84], [4.13, 6.3, 17.55], [6.2, 1.18, 18.84], [4.13, 2.41, 19.55], [6.2, 4.56, 19.79], [4.13, 6.7, 20.02], [4.13, 0.11, 20.73], [4.13, 2.81, 22.02], [6.23, 4.06, 22.7], [4.17, 6.2, 22.98], [4.07, 0.49, 23.21], [6.13, 1.73, 23.83], [6.23, 4.58, 25.14], [4.24, 5.77, 25.95], [4.08, 0.01, 26.25], [6.15, 2.15, 26.26], [4.1, 3.5, 26.85], [2.06, 10.27, 6.64], [4.13, 11.53, 6.76], [2.06, 13.65, 7.08], [2.06, 7.93, 7.21], [4.13, 9.06, 8.11], [4.13, 11.89, 9.26], [2.06, 13.14, 9.99], [4.13, 15.3, 10.23], [4.13, 9.62, 10.52], [2.07, 10.85, 11.18], [2.07, 13.56, 12.47], [4.13, 14.79, 13.18], [4.13, 9.11, 13.42], [2.07, 11.26, 13.66], [4.13, 12.49, 14.36], [4.13, 15.2, 15.66], [4.13, 8.6, 16.36], [2.07, 10.75, 16.6], [4.13, 12.9, 16.84], [2.07, 14.13, 17.55], [4.13, 9.0, 18.84], [2.07, 10.24, 19.55], [4.13, 12.38, 19.79], [2.07, 14.53, 20.02], [2.07, 7.94, 20.73], [2.07, 10.64, 22.02], [4.11, 11.94, 22.61], [2.03, 14.03, 22.96], [2.12, 8.35, 23.21], [4.19, 9.62, 23.8], [4.17, 12.32, 25.04], [2.01, 13.44, 26.02], [2.28, 7.89, 26.35], [4.28, 10.05, 26.22], [2.17, 11.09, 26.61], [3.39, 14.07, 45.2], [-2.74, 13.25, 44.27], [1.69, 13.25, 44.19], [-0.32, 14.14, 44.57], [1.63, 11.41, 42.91], [-0.64, 9.93, 42.93], [3.56, 10.21, 42.76], [5.49, 0.97, 42.53], [-0.75, 14.09, 40.92], [1.5, 12.83, 40.77], [-2.6, 12.79, 40.75], [3.78, 14.07, 40.6], [5.85, 1.02, 38.94], [3.59, 10.21, 38.77], [3.59, 15.4, 38.77], [1.33, 11.45, 38.6], [3.39, 14.06, 36.96], [-2.61, 12.82, 36.78], [1.52, 12.79, 36.79], [-0.35, 14.07, 36.62], [1.72, 11.46, 34.97], [-0.54, 10.21, 34.81], [3.59, 10.18, 34.8], [5.46, 1.01, 34.64], [-0.68, 13.91, 33.07], [1.58, 12.61, 32.56], [-2.6, 12.74, 32.77], [3.79, 14.01, 32.64], [5.97, 1.03, 31.07], [-0.38, 15.39, 31.12], [-0.53, 10.24, 30.59], [1.35, 11.52, 30.15], [3.61, 14.28, 28.97], [-2.26, 13.12, 28.6], [1.59, 13.3, 28.61], [-0.13, 14.62, 28.76], [-0.74, 8.85, 45.2], [1.4, 8.03, 44.27], [5.82, 8.03, 44.19], [3.81, 8.92, 44.57], [5.77, 6.19, 42.91], [3.5, 4.71, 42.93], [-0.57, 4.99, 42.76], [-2.78, 11.41, 42.53], [3.38, 8.87, 40.92], [5.64, 7.61, 40.77], [1.53, 7.57, 40.75], [-0.35, 8.85, 40.6], [-2.41, 11.46, 38.94], [-0.54, 4.99, 38.77], [-0.54, 10.18, 38.77], [5.46, 6.23, 38.6], [-0.74, 8.84, 36.96], [1.53, 7.6, 36.78], [5.66, 7.57, 36.79], [3.79, 8.85, 36.62], [5.85, 6.24, 34.97], [3.59, 4.99, 34.81], [-0.54, 4.96, 34.8], [-2.81, 11.45, 34.64], [3.37, 8.94, 32.93], [5.76, 7.91, 33.03], [1.51, 7.61, 32.82], [-0.26, 9.04, 32.52], [-2.41, 11.56, 30.77], [3.65, 10.21, 30.58], [3.5, 4.94, 31.07], [5.38, 6.17, 31.08], [-1.21, 8.59, 29.1], [0.3, 6.36, 28.6], [5.06, 7.9, 29.79], [3.15, 8.32, 28.95], [3.39, 3.63, 45.2], [5.53, 2.81, 44.27], [1.69, 2.81, 44.19], [-0.32, 3.7, 44.57], [1.63, 0.97, 42.91], [3.5, 15.15, 42.93], [-0.57, 15.43, 42.76], [1.35, 6.19, 42.53], [-0.75, 3.65, 40.92], [1.5, 2.39, 40.77], [5.66, 2.35, 40.75], [3.78, 3.63, 40.6], [1.72, 6.24, 38.94], [-0.54, 15.43, 38.77], [3.59, 4.96, 38.77], [1.33, 1.01, 38.6], [3.39, 3.62, 36.96], [5.66, 2.38, 36.78], [1.52, 2.35, 36.79], [-0.35, 3.63, 36.62], [1.72, 1.02, 34.97], [3.59, 15.43, 34.81], [-0.54, 15.4, 34.8], [1.33, 6.23, 34.64], [-0.73, 3.56, 33.07], [1.45, 2.28, 32.78], [5.65, 2.35, 32.86], [3.71, 3.52, 32.78], [1.64, 6.21, 31.07], [-0.62, 5.11, 31.11], [3.72, 15.44, 30.89], [1.51, 0.94, 30.65], [3.51, 3.64, 29.24], [5.71, 2.21, 28.87], [1.59, 2.49, 29.0], [-0.3, 3.64, 29.07]], "relaxed_positions_A": [[-0.0, 2.44, 6.64], [2.06, 3.7, 6.76], [-0.01, 5.82, 7.08], [-0.01, 0.1, 7.21], [2.06, 1.23, 8.11], [2.07, 4.06, 9.26], [-0.0, 5.31, 9.99], [2.06, 7.47, 10.23], [2.06, 1.79, 10.52], [0.0, 3.03, 11.18], [0.0, 5.73, 12.47], [2.07, 6.96, 13.18], [2.07, 1.28, 13.42], [0.0, 3.43, 13.66], [2.07, 4.66, 14.36], [2.07, 7.37, 15.66], [2.07, 0.77, 16.36], [0.0, 2.92, 16.6], [2.07, 5.07, 16.84], [0.0, 6.3, 17.55], [2.07, 1.18, 18.84], [0.0, 2.41, 19.55], [2.07, 4.56, 19.79], [0.0, 6.7, 20.02], [0.0, 0.11, 20.73], [0.0, 2.81, 22.02], [2.07, 4.0, 22.81], [0.04, 6.23, 22.97], [-0.05, 0.49, 23.25], [2.0, 1.7, 23.91], [2.15, 4.65, 25.22], [0.1, 5.84, 25.96], [4.05, 15.61, 26.38], [2.0, 2.13, 26.51], [-0.1, 3.51, 26.73], [-2.07, 10.27, 6.64], [-0.0, 11.53, 6.76], [-2.08, 13.65, 7.08], [-2.08, 7.93, 7.21], [-0.01, 9.06, 8.11], [0.0, 11.89, 9.26], [-2.07, 13.14, 9.99], [-0.0, 15.3, 10.23], [-0.0, 9.62, 10.52], [-2.07, 10.85, 11.18], [-2.07, 13.56, 12.47], [0.0, 14.79, 13.18], [0.0, 9.11, 13.42], [-2.07, 11.26, 13.66], [0.0, 12.49, 14.36], [0.0, 15.2, 15.66], [0.0, 8.6, 16.36], [-2.07, 10.75, 16.6], [0.0, 12.9, 16.84], [-2.07, 14.13, 17.55], [0.0, 9.0, 18.84], [-2.07, 10.24, 19.55], [0.0, 12.38, 19.79], [-2.07, 14.53, 20.02], [-2.07, 7.94, 20.73], [-2.07, 10.64, 22.02], [-0.01, 11.91, 22.66], [-2.11, 14.03, 22.95], [-2.02, 8.36, 23.2], [0.06, 9.59, 23.85], [-0.05, 12.34, 25.08], [-2.13, 13.54, 25.93], [-1.97, 7.93, 26.23], [0.09, 10.0, 26.3], [-1.96, 11.23, 26.71], [4.13, 2.44, 6.64], [6.2, 3.7, 6.76], [4.12, 5.82, 7.08], [4.12, 0.1, 7.21], [6.19, 1.23, 8.11], [6.2, 4.06, 9.26], [4.13, 5.31, 9.99], [6.2, 7.47, 10.23], [6.2, 1.79, 10.52], [4.13, 3.03, 11.18], [4.13, 5.73, 12.47], [6.2, 6.96, 13.18], [6.2, 1.28, 13.42], [4.13, 3.43, 13.66], [6.2, 4.66, 14.36], [6.2, 7.37, 15.66], [6.2, 0.77, 16.36], [4.13, 2.92, 16.6], [6.2, 5.07, 16.84], [4.13, 6.3, 17.55], [6.2, 1.18, 18.84], [4.13, 2.41, 19.55], [6.2, 4.56, 19.79], [4.13, 6.7, 20.02], [4.13, 0.11, 20.73], [4.13, 2.81, 22.02], [6.23, 4.05, 22.73], [4.17, 6.21, 22.99], [4.07, 0.49, 23.22], [6.13, 1.72, 23.84], [6.22, 4.59, 25.16], [4.24, 5.78, 25.98], [4.08, 0.02, 26.24], [6.15, 2.16, 26.28], [4.1, 3.51, 26.86], [2.06, 10.27, 6.64], [4.13, 11.53, 6.76], [2.06, 13.65, 7.08], [2.06, 7.93, 7.21], [4.13, 9.06, 8.11], [4.13, 11.89, 9.26], [2.06, 13.14, 9.99], [4.13, 15.3, 10.23], [4.13, 9.62, 10.52], [2.07, 10.85, 11.18], [2.07, 13.56, 12.47], [4.13, 14.79, 13.18], [4.13, 9.11, 13.42], [2.07, 11.26, 13.66], [4.13, 12.49, 14.36], [4.13, 15.2, 15.66], [4.13, 8.6, 16.36], [2.07, 10.75, 16.6], [4.13, 12.9, 16.84], [2.07, 14.13, 17.55], [4.13, 9.0, 18.84], [2.07, 10.24, 19.55], [4.13, 12.38, 19.79], [2.07, 14.53, 20.02], [2.07, 7.94, 20.73], [2.07, 10.64, 22.02], [4.11, 11.92, 22.64], [2.03, 14.02, 22.95], [2.12, 8.35, 23.21], [4.19, 9.61, 23.82], [4.16, 12.33, 25.07], [2.0, 13.45, 26.02], [2.26, 7.91, 26.32], [4.27, 10.04, 26.27], [2.17, 11.09, 26.6], [3.4, 14.08, 45.21], [-2.73, 13.26, 44.29], [1.7, 13.25, 44.2], [-0.31, 14.15, 44.59], [1.64, 11.42, 42.93], [-0.63, 9.94, 42.95], [3.58, 10.22, 42.77], [5.5, 0.98, 42.55], [-0.74, 14.09, 40.93], [1.51, 12.84, 40.78], [-2.59, 12.79, 40.77], [3.79, 14.08, 40.61], [5.87, 1.03, 38.95], [3.6, 10.22, 38.79], [3.6, 15.41, 38.78], [1.34, 11.46, 38.62], [3.41, 14.07, 36.97], [-2.6, 12.83, 36.8], [1.53, 12.8, 36.8], [-0.34, 14.08, 36.63], [1.73, 11.47, 34.99], [-0.53, 10.22, 34.83], [3.6, 10.19, 34.82], [5.47, 1.02, 34.65], [-0.67, 13.91, 33.1], [1.59, 12.61, 32.53], [-2.6, 12.75, 32.78], [3.8, 14.02, 32.66], [5.97, 1.02, 31.09], [-0.36, 15.35, 31.13], [-0.54, 10.24, 30.6], [1.33, 11.53, 30.15], [3.61, 14.28, 28.99], [-2.28, 13.1, 28.63], [1.58, 13.32, 28.6], [-0.16, 14.63, 28.76], [-0.73, 8.86, 45.21], [1.41, 8.04, 44.29], [5.83, 8.04, 44.2], [3.82, 8.93, 44.59], [5.78, 6.2, 42.93], [3.51, 4.72, 42.95], [-0.56, 5.0, 42.77], [-2.77, 11.42, 42.55], [3.39, 8.88, 40.93], [5.65, 7.62, 40.78], [1.54, 7.57, 40.77], [-0.34, 8.86, 40.61], [-2.4, 11.47, 38.95], [-0.53, 5.0, 38.79], [-0.53, 10.19, 38.78], [5.47, 6.24, 38.62], [-0.73, 8.85, 36.97], [1.54, 7.61, 36.8], [5.67, 7.58, 36.8], [3.8, 8.86, 36.63], [5.87, 6.25, 34.99], [3.6, 5.0, 34.83], [-0.53, 4.97, 34.82], [-2.79, 11.46, 34.65], [3.39, 8.95, 32.95], [5.78, 7.9, 33.03], [1.53, 7.62, 32.83], [-0.25, 9.04, 32.54], [-2.41, 11.56, 30.8], [3.63, 10.27, 30.53], [3.5, 4.95, 31.08], [5.39, 6.17, 31.08], [-1.2, 8.6, 29.1], [0.27, 6.37, 28.58], [5.06, 7.89, 29.76], [3.14, 8.33, 28.99], [3.4, 3.64, 45.21], [5.54, 2.82, 44.29], [1.7, 2.82, 44.2], [-0.31, 3.71, 44.59], [1.64, 0.98, 42.93], [3.51, 15.16, 42.95], [-0.56, 15.43, 42.77], [1.36, 6.2, 42.55], [-0.74, 3.66, 40.93], [1.51, 2.4, 40.78], [5.67, 2.36, 40.77], [3.79, 3.64, 40.61], [1.73, 6.25, 38.95], [-0.53, 15.44, 38.79], [3.6, 4.97, 38.78], [1.34, 1.02, 38.62], [3.41, 3.63, 36.97], [5.67, 2.39, 36.8], [1.53, 2.36, 36.8], [-0.34, 3.64, 36.63], [1.73, 1.03, 34.99], [3.6, 15.44, 34.83], [-0.53, 15.41, 34.82], [1.34, 6.24, 34.65], [-0.73, 3.57, 33.09], [1.45, 2.3, 32.78], [5.66, 2.35, 32.87], [3.73, 3.52, 32.8], [1.64, 6.21, 31.09], [-0.62, 5.11, 31.09], [3.73, 15.44, 30.9], [1.52, 0.93, 30.67], [3.52, 3.63, 29.27], [5.72, 2.17, 28.87], [1.6, 2.48, 29.02], [-0.29, 3.63, 29.07]], "largest_force_eV_per_A": 0.046}, "notes_on_the_results": {"warnings": ["The joined cell has rearranged, moving an atom of Ag in AgAlS₂ by 1.8 Å, and another search could end elsewhere."]}, "run_times": ["structure search with the learned potential PET-MAD and D3 (248 atoms): 645 s on 16 vCPUs (AMD EPYC).", "r²SCAN+rVV10 potentials and edges of a bulk crystal in our DFT code, 2 runs (5 to 8 atoms): 5 to 8 s each on 16 vCPUs (AMD EPYC, Intel Xeon).", "HSE06 band edges of a bulk crystal in our DFT code, 2 runs (5 to 8 atoms): 9 to 12 s each on 16 vCPUs (AMD EPYC, Intel Xeon).", "r²SCAN+rVV10 relaxation of a slab in our DFT code, 3 runs (108 to 248 atoms): 113 to 871 s each on 16 vCPUs (Intel Xeon).", "r²SCAN+rVV10 single point of a slab in our DFT code (248 atoms): 437 s on 60 vCPUs (Intel Xeon).", "r²SCAN+rVV10 single point of a slab in our DFT code, 2 runs (108 to 140 atoms): 74 to 112 s each on 16 vCPUs (Intel Xeon)."]}